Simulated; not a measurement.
{"film": "amorphous In–Ga–Zn oxide (In:Ga:Zn = 10:1:1)", "defect": "one F in place of an O", "method": "Plane-wave PAW DFT in our DFT code, at the one k-point (¼, ¼, ¼) and at the film's own fixed lattice. r²SCAN found the structures, with the middle of a smooth cutoff at 330 eV in the searches and then at 540 eV. HSE06, DD-PBE0 and HISS are single points at those structures, at 510 eV. DD-PBE0 has 1/ε∞ = 0.25 of exact exchange, by the film's calculated ε∞, and HISS is a double range-separated hybrid. An even number of electrons was relaxed without spin, and then tested for a lower magnetic state in r²SCAN, but not in the hybrids. \"HSE06, relaxed\" is no single point, but has each structure converged again in HSE06. At each charge DFT relaxed starting structures about the site. Where a first round of those gave a form of the wanted sort, with an even number of electrons, a learned potential proposed more. The lowest form of that sort was taken, which needn't be the lowest in the cell. Where hops were searched, it then settled, step by step, into any lower minimum that it reaches with its charge kept, either over less than 0.2 eV or, if that minimum is no hop away, by a way no higher than its lowest hop. The film wasn't annealed about it. At +1 it's the ion F⁻ at the chosen O's site, or within 2.5 Å of it. At −1, r²SCAN searched for a form that traps two further electrons on metals, of which one lies within 4.2 Å of that site or of the ion. Where there is none, or the level (+1/−1) lies over the conduction edge, it's a shallow donor as far as this search shows, and any such trap is at most metastable. Its starts had the ion at or beside its site, so that form and level are for an ion that has had no time to diffuse away. Parting into a neutral vacancy and a distant ion is often lower, and is estimated apart, where both were calculated. That adds the vacancy's formation energy to that of the added ion that is its cell's lowest in r²SCAN, with no interaction or barrier. Charge 0 wasn't searched, since all three traps of one electron that we tested gave it to the band in a larger cell. A hop moves the defect by over 1.5 Å, or changes which anions are bonded to each other. It keeps its charge all the way, and in r²SCAN has a barrier back of at least 0.15 eV. Ways on which the charge leaves for a band weren't aimed at, and don't count. A move of under 2.5 Å counts only if the ion both loses a metal and gains one. Changing places with an O was hardly searched. A hop may only cross the void that it's in, and leaving that can take several times as much, so the lowest doesn't show how mobile it is. Its hops were aimed at places between the film's atoms. Most leave its own site vacant, though an O may move in. Those by way of a second vacancy, which may be far lower, weren't searched. A hop's barrier is r²SCAN's highest saddle over the start, with no zero-point energy or correction for images. Where it has several, those within 0.1 eV of that one were tested too, and some lower ones, as where its prefactor is large. Its rate adds the waiting time over any of them that lengthens the wait by a quarter or more in some method. An untested one may still be the slowest. A rate is along that one way, and counts no time in any minimum but the start. A hop's end may fall further. A single hop may be undone, so these aren't the activation energies of diffusion. Rates are from harmonic transition-state theory with quantum modes and no thermal expansion, times Skodje and Truhlar's tunnelling factor for a parabolic barrier. A prefactor is one saddle's rate divided by exp(−barrier/kT), so it includes the zero-point energy, which the barrier leaves out. Every method's rate has r²SCAN's prefactor, in which any other mode within 15 cm⁻¹ of zero counts as 15. A hop is a site's lowest of its sort in r²SCAN, even where the defect would sooner ionise. A site has no value where none of that sort was converged, and may have none where its search suggests a lower one, so those that have one needn't be typical. Nor has it one in a method in which the hop is shallow, with a filled level at its start or a counted saddle over the conduction edge or within 0.3 eV of it. Of a site's hops that end with the same sort of bonds among anions, only the lowest counts, and none does where a lower way was left unjoined. Two sites that lead to one form and hop count once. Each quantity is over the sites that have it in all the methods shown, if there are at least four, and a method that lacks over a fifth of its sites isn't shown. Any groups are by the metals about the defect's anion at the start.", "film's_making": "The film is modelled by 7 cubic, periodic and stoichiometric cells of 177 atoms, with no surface and no hydrogen of their own. A learned potential cooled each from a melt, at 30 K/ps from 1,900 to 700 K, at no pressure. Most compositions were cooled more slowly, but those like this one then tend to crystallise. 1 more of this film's cells was dropped for beginning to crystallise. r²SCAN relaxed the cells to zero pressure, though a cube keeps a shear stress of about 1 GPa, and aged them: it put a vacancy (neutral, and +2) or a proton at each O, or a hydride beside each metal atom, relaxed, undid that and relaxed again, and kept any form that was over 0.04 eV lower with no O–O or metal–metal bond. A wider search can still find lower ones. A sputtered or ALD film isn't made so, and its structure may differ.", "known_errors": {"hops": "At 14 sites of seven such defects in two compositions, r²SCAN's search was repeated with about twice the starts and paths. Two, of F and Cl in an O's place, found lower starts and hadn't ended. Of the others' 14 lowest barriers, eight stayed within 0.05 eV, and six fell, by 3 to 23%, so a lower hop is often missed. Converged again in cells four times as large, in r²SCAN at the lower cutoff, 13 barriers moved by 0.06 eV (root mean square; 4% of their mean), and one of them by about 20%. Another, which moves 26 atoms, didn't converge there. At the same structures, 94 r²SCAN barriers, none of them O₂'s, differed in VASP by 0.05 eV (root mean square; 4% of their mean), and the oxide ion's by 9%. Against the RPA at the same structures, 131 barriers of F, Cl, N₂ and the oxide ion differed by 8% in r²SCAN, 4% in HSE06, 5% in DD-PBE0 and 14% in HISS (root mean squares, over their mean of 1.3 eV). These defects' prefactors weren't tested, and nor was the harmonic approximation."}, "lab_check": {"hops": "We know of no measured barrier or rate that is surely this defect's, so these values are unchecked."}, "density_g/cm³": 6.57, "sites": "14 in 7 cells, each an O that was chosen at random, apart from its cell's others", "of_which_are_in_a_lower_form_of_their_cell,_to_which_the_defect_led,_and_needn't_be_typical": 1, "sites_at_which_a_hop_was_found,_by_charge": {"+1": 14}, "the barrier of the lowest hop found at charge +1 (F moves to another place), in eV": {"sites": 11, "mean": {"r²SCAN": 1.67, "HSE06": 1.73, "DD-PBE0": 1.73, "HISS": 1.86, "HSE06, relaxed": 1.72}, "standard_deviation": {"r²SCAN": 0.44, "HSE06": 0.43, "DD-PBE0": 0.43, "HISS": 0.45, "HSE06, relaxed": 0.42}, "least": {"r²SCAN": 0.63, "HSE06": 0.61, "DD-PBE0": 0.62, "HISS": 0.68, "HSE06, relaxed": 0.65}, "most": {"r²SCAN": 2.22, "HSE06": 2.23, "DD-PBE0": 2.23, "HISS": 2.39, "HSE06, relaxed": 2.21}, "note": "Those that have it needn't be typical."}, "log10 of the rate per second of the lowest hop found at charge +1 (F moves to another place), at 100 °C": {"sites": 11, "mean": {"r²SCAN": -9.2, "HSE06": -10.0, "DD-PBE0": -10.0, "HISS": -11.7, "HSE06, relaxed": -9.8}, "standard_deviation": {"r²SCAN": 5.9, "HSE06": 5.7, "DD-PBE0": 5.7, "HISS": 5.9, "HSE06, relaxed": 5.5}}, "log10 of the rate per second of the lowest hop found at charge +1 (F moves to another place), at 250 °C": {"sites": 11, "mean": {"r²SCAN": -2.7, "HSE06": -3.3, "DD-PBE0": -3.3, "HISS": -4.5, "HSE06, relaxed": -3.2}, "standard_deviation": {"r²SCAN": 4.2, "HSE06": 4.0, "DD-PBE0": 4.0, "HISS": 4.2, "HSE06, relaxed": 3.9}}, "log10 of the rate per second of the lowest hop found at charge +1 (F moves to another place), at 400 °C": {"sites": 11, "mean": {"r²SCAN": 0.8, "HSE06": 0.4, "DD-PBE0": 0.4, "HISS": -0.5, "HSE06, relaxed": 0.5}, "standard_deviation": {"r²SCAN": 3.3, "HSE06": 3.1, "DD-PBE0": 3.1, "HISS": 3.2, "HSE06, relaxed": 3.0}}}